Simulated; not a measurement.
{"property": "binding of a point defect to a dislocation", "host": "Ta", "host_structure": "bcc", "dislocation": "1/2⟨111⟩ screw dislocation", "burgers_vector": "1/2⟨111⟩, 2.84 Å long", "line": "⟨111⟩", "defect": "Rh in place of Ta", "series": ["Substitutes for Ta, and its vacancy, at the 1/2⟨111⟩ screw dislocation in Ta, by defect", "Rh in place of Ta at the dislocations of Ta, by dislocation", "Substitutional Rh at the 1/2⟨111⟩ screw dislocation in bcc elements, by host"], "definition": "The defect's energy in the perfect crystal less that at its best place found at the core, each over the same cell without it, so that a positive value means attraction. The defect is defined by the atoms added and removed, and may take any shape.", "cell": "A periodic cell of 405 atoms, 8.5 Å long along the line, has two straight dislocations of opposite sign. Each lies 20 Å from the nearest other, and the cell was strained to cancel its mean normal stresses across the line, which leaves shear stresses of up to 0.2 GPa. One dislocation takes the defect.", "method": "Plane-wave PAW DFT in our DFT code, at 0 K, with no vibrations or spin–orbit coupling. Every run has a cutoff of 330 eV (the middle of its fade, and below the program's default for many elements), with our DFT code's larger frozen core for Ta, and Gaussian smearing of 0.25 eV. PBEsol relaxed the structures, at its own lattice. The values in r²SCAN and RPBE are single points on those, scaled to each one's own volume. Each supercell's energy follows our DFT code's search for lower electronic states, magnetic ones included. The reference is a perfect supercell of 216 atoms with the same length along the line. Forces are under 0.02 eV/Å, with the atoms over 11 Å across the line from the defect held, on a 1×1×2 k-mesh that is shifted by a quarter step. Half-shifted meshes of 2×2×7 and 3×3×7 in the two cells, run from the same moments with no new search, change PBEsol's binding by +0.00 eV, which is added to each method's value. They also decide between places within 0.08 eV.", "search": "At the core the learned potential PET-MAD made 29 relaxations, from unlike sites and from random leaps. DFT relaxed 5 structures: the lowest of those and some sites picked for their strain or bonding. The perfect crystal was searched likewise, with 1 in DFT.", "known_errors": "This kind of calculation narrowly missed its check against measurements. r²SCAN gave 9 of 13 bindings within a factor of 1.5 (median error 18%), while H in Al, N in Fe, O in Ta and Ag in Al were 36 to 70% too weak. Differences between like cases had 13 of 16 signs right, but a median error of 53%, where 50% was allowed. That covers only the hosts Al, Fe, Ni, Cu, Ag, Ta and W. In a test with embedded-atom potentials, this cell bound a vacancy 1% more strongly in W and 7% more strongly in Fe than a cell over twice as wide. In 5 DFT repeats, a line at least half as long again changed the binding by 0.015 eV (3%) on average. In 11 random cases, a search twice as wide and from another seed changed none by over 0.03 eV (3%). On nine bindings in Al, Cu, Mo and W, eight of them in smaller cells, r²SCAN in VASP differed by 0.012 eV (2%) on average, and by at most 0.035 eV (9%). On 27 in Al, Nb and Ta it differed by 0.029 eV (4%) on average, and most for Fe, whose moments differed too: by 0.12 eV (14%) in Ta, and by 0.23 eV in Nb, where our DFT code found no binding. In 58 tests of r²SCAN, PBEsol and RPBE on small cells, these settings gave forces within 0.5% of those at 600 eV with the default cores.", "doubts": ["Some of these results are doubtful; see the notes after them."], "binding_energy_eV": {"PBEsol": -0.06, "r²SCAN": -0.05, "RPBE": -0.03}, "agreement": "At least one is within 0.03 eV of zero, so the sign is unsure. They span 0.03 eV, or 64% of their mean size.", "by_place": {"about": "PBEsol's binding at each unlike place that it relaxed, on the relaxations' mesh, plus the finer meshes' change of the best place's binding. So the other rows can be 0.1 eV off.", "columns": ["x from the core's middle (Å)", "y", "the clean site's volume (% over the crystal's)", "nearest atoms", "binding (eV)"], "rows": [[-1.6, -5.6, -0.3, "14 Ta at 2.75–3.42 Å", -0.06], [-9.6, -10.2, 0.1, "14 Ta at 2.80–3.31 Å", -0.01, "between the dislocations"], [-5.6, -3.3, 0.6, "14 Ta at 2.76–3.42 Å", -0.1], [2.6, 1.5, 0.6, "12 Ta at 2.69–3.27 Å", -0.14], [-0.2, 1.5, 2.5, "12 Ta at 2.72–3.37 Å", -0.24]]}, "structures_in_PBEsol": {"about": "Of the main states. Atoms are given in Å from the guest, with z along the line, and at the core y normal to {110}. The crystal's nearest neighbours are 2.84 Å apart. A Löwdin charge depends on its basis, and suits only a comparison of the two places.", "clean_core": {"atoms_unlike_the_crystal's_by_common_neighbour_analysis_in_2.84_ang_of_line": {"other": 3}}, "at_the_core": {"ang_from_the_core's_middle": 5.8, "clean_site's_Voronoi_volume_percent_over_the_crystal's": -0.3, "nearest_atoms": "14 Ta at 2.75–3.42 Å", "ang_off_its_site": 0.02, "host_atoms_that_moved_over_0.3_bonds": 0, "Lowdin_charge_e": 0.26, "moment_added_to_the_cell_muB": 0.0, "atoms": ["Rh 0.00 0.00 0.00", "Ta 1.34 2.26 -0.83", "Ta -1.32 2.31 0.77", "Ta 1.34 -2.28 -0.85", "Ta -1.32 -2.28 0.88", "Ta 0.00 0.02 2.81", "Ta 0.00 0.01 -2.82", "Ta -2.64 0.02 -1.11", "Ta 2.67 0.01 1.14", "Ta 2.69 0.01 -1.71", "Ta -2.68 0.03 1.73", "Ta -1.33 -2.31 -1.96", "Ta 1.35 -2.31 1.99", "Ta 1.34 2.31 2.01", "Ta -1.34 2.36 -2.08"]}, "in_the_perfect_crystal": {"nearest_atoms": "14 Ta at 2.81–3.30 Å", "ang_off_its_site": 0.0, "host_atoms_that_moved_over_0.3_bonds": 0, "Lowdin_charge_e": 0.25, "moment_added_to_the_cell_muB": 0.0, "atoms": ["Rh 0.00 0.00 0.00", "Ta -1.33 -2.29 0.94", "Ta -1.32 2.29 0.94", "Ta 1.33 -2.29 -0.94", "Ta -2.65 0.00 -0.94", "Ta 2.65 0.00 0.94", "Ta 1.33 2.29 -0.94", "Ta 0.00 0.00 2.82", "Ta 0.00 0.00 -2.82", "Ta 1.34 2.33 1.90", "Ta -1.34 -2.33 -1.91", "Ta 1.34 -2.33 1.90", "Ta -2.69 0.00 1.91", "Ta -1.34 2.33 -1.91", "Ta 2.69 0.00 -1.91"]}}, "notes_on_the_results": {"doubts": ["The defect is hardly bound or is repelled, so the value is only that of the best place tried, 6 Å from the core's middle, and would tend to zero farther out."]}, "run_times": ["PBEsol relaxation of the host alone in the dipole's cell, with a search for lower electronic states, in our DFT code (405 atoms): 93 s on one H100.", "a search of a defect's sites and shapes, with the learned potential PET-MAD, 2 runs (216 to 405 atoms): 63 to 115 s each on 16 vCPUs (AMD EPYC).", "PBEsol relaxation of the defect in the dipole's cell, with a search for lower electronic states, in our DFT code, 5 runs (405 atoms): 82 to 108 s each on one H100.", "PBEsol single point of the host alone in the dipole's cell, on a finer mesh, in our DFT code (405 atoms): 29 s on one H200.", "PBEsol single point of the defect in the dipole's cell, on a finer mesh, in our DFT code, 2 runs (405 atoms): 28 to 46 s each on one H100.", "r²SCAN single point of the defect in the dipole's cell, with a search for lower electronic states, in our DFT code (405 atoms): 131 s on one H100.", "r²SCAN single point of the host alone in the dipole's cell, with a search for lower electronic states, in our DFT code (405 atoms): 117 s on one H200.", "RPBE single point of the defect in the dipole's cell, with a search for lower electronic states, in our DFT code (405 atoms): 69 s on one H100.", "RPBE single point of the host alone in the dipole's cell, with a search for lower electronic states, in our DFT code (405 atoms): 63 s on one H200.", "PBEsol relaxation of the host alone in the perfect supercell, with a search for lower electronic states, in our DFT code (216 atoms): 680 s on 16 vCPUs (AMD EPYC).", "PBEsol relaxation of the defect in the perfect supercell, with a search for lower electronic states, in our DFT code (216 atoms): 29 s on one H100.", "PBEsol single point of the host alone in the perfect supercell, on a finer mesh, in our DFT code (216 atoms): 20 s on one H200.", "PBEsol single point of the defect in the perfect supercell, on a finer mesh, in our DFT code (216 atoms): 24 s on one H100.", "r²SCAN single point of the defect in the perfect supercell, with a search for lower electronic states, in our DFT code (216 atoms): 42 s on one H100.", "r²SCAN single point of the host alone in the perfect supercell, with a search for lower electronic states, in our DFT code (216 atoms): 1,587 s on 16 vCPUs (AMD EPYC).", "RPBE single point of the defect in the perfect supercell, with a search for lower electronic states, in our DFT code (216 atoms): 28 s on one H100.", "RPBE single point of the host alone in the perfect supercell, with a search for lower electronic states, in our DFT code (216 atoms): 688 s on 16 vCPUs (AMD EPYC)."]}